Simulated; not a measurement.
{"material": "Pnma Sr₂Si(100) on Fm-3m HfO₂(111)", "family": "junctions of semiconductors and insulators", "design": {"substrate": "HfO2 Fm-3m", "film": "Sr2Si", "fit": 1}, "method": "One abrupt interface between two stoichiometric slabs in vacuum, at 0 K, with the film strained to the substrate. Indices are on the axes of each space group's standard setting. Each crystal was relaxed beforehand in r²SCAN+rVV10 in VASP. The learned potential PET-MAD ranked its faces and endings, and with D3 chose the arrangement, and but for magnetic metals and some other magnets set the film's thinning and inner displacements and each slab's far face, which DFT holds as they are. r²SCAN+rVV10 in our DFT code (PAW, 480 eV, dipole correction) relaxed up to 6 Å on each side of the interface, and the same atoms of each slab alone, for up to three pairs of endings. The values are those of the pair with the highest work of separation less the cost of its two cuts, which is the potential's less what the bare slabs gain in DFT. Band edges are those of the unstrained bulk crystals in HSE06, plus any spin–orbit shift from r²SCAN in VASP, lined up by the atoms' potentials in each slab's middle, and followed to the interface along any field there.", "check_against_measurements": {"summary": "The valence offsets were compared with published measurements on 103 pairs, whatever face was measured, and the conduction offsets on 40, many of them derived from measured gaps. They were 0.91 and 0.93 eV off (root mean square). Half of the valence offsets were within 0.38 eV, but 19 missed by over 1 eV, and the worst by 3.9 eV. Sorted afterwards, those with a face that is said to be made neutral by a partly filled plane, or with a warning of a field, did no better than predicting no change, and those with a gap of over 6 eV were about 1.2 eV off. The work and the dipole are unchecked. About a fifth of the library was added after this comparison: most of its magnets, ordered alloys and semimetals, every crystal of over 24 atoms, and those with Pr, Nd or a noble gas.", "properties": {"valence offset": {"bar": "missed, with a mean error in a change of 0.92 eV, against a bar of 0.35 and 1.76 for predicting no change", "least_change_taken_as_resolved": "0.95 eV"}, "conduction offset": {"bar": "missed, with a mean error in a change of 0.70 eV, against a bar of 0.35 and 1.42 for predicting no change", "least_change_taken_as_resolved": "0.95 eV"}}}, "known_limit": "Our DFT code often warns that a k-mesh, which is shifted off Γ, lacks the crystal's symmetry. For 107 bulk crystals with that warning, the HSE06 gaps were within 0.1 eV of VASP's. Its effect on the slabs is untested.", "warnings": ["Nothing tests how far the two crystals would react in time, or whether this interface could be grown. Other faces, endings or oxygen contents can give very different values."], "caution": "Some of these results are doubtful; see the notes after them.", "substrate": {"formula": "HfO2", "space_group": "Fm-3m", "lattice_lengths_A": [5.038, 5.038, 5.038], "face": "(111)", "cells_in_the_ending": 1, "outer_planes_before_relaxing": "O, Hf at 0.7 Å, O at 1.5 Å, O at 2.9 Å", "on_the_relaxed_bare_face": "each element's outermost atom lies at a depth of 0.0 Å for O and 0.8 Å for Hf", "hse06_gap_eV": 5.43, "r2scan_rvv10_gap_without_spin_orbit_coupling_eV": 4.29, "spin_orbit_coupling_included": true, "bare_ionisation_energy_eV": 7.87, "bare_electron_affinity_eV": 2.43}, "film": {"formula": "Sr2Si", "space_group": "Pnma", "lattice_lengths_A": [8.091, 5.12, 9.56], "face": "(100)", "cells_in_the_ending": 1, "outer_planes_before_relaxing": "Sr, Sr at 1.1 Å, Si₂ at 1.9 Å, Sr at 2.7 Å", "on_the_relaxed_bare_face": "each element's outermost atom lies at a depth of 0.0 Å for Sr and 1.2 Å for Si", "note": "The lattice lengths are the unstrained crystal's, and the bare levels the strained film's.", "hse06_gap_eV": 0.79, "r2scan_rvv10_gap_without_spin_orbit_coupling_eV": 0.59, "spin_orbit_coupling_included": true, "bare_ionisation_energy_eV": 2.49, "bare_electron_affinity_eV": 1.7}, "fit": "2 cells of Sr₂Si(100) on 9 of HfO₂(111), with [010] along [10-1], in 98.9 Å² and 261 atoms; the film is strained by +4.4% and −3.2% in the plane and +0.0% along its normal", "values": {"valence_offset_eV": 4.75, "conduction_offset_eV": 0.11, "work_of_separation_J_per_m2": 0.7, "shortest_distance_across_A": 2.48, "interface_dipole_eV": -0.63, "alignment": "between types I and II, as the two conduction edges are nearly level"}, "standard_errors": {}, "definitions": {"valence_offset_eV": "The film's valence edge less the substrate's.", "conduction_offset_eV": "The film's conduction edge less the substrate's.", "work_of_separation_J_per_m2": "The energy to part the interface into two relaxed slabs, with the film still strained.", "shortest_distance_across_A": "The shortest distance between an atom of the substrate and one of the film.", "interface_dipole_eV": "How far joining raises the film's levels against the substrate's, from where a common vacuum level puts them."}, "search": ["the learned potential PET-MAD, with D3's dispersion, relaxed 32 placings, and has a work of separation of 1.15 J/m² for this one", "HfO₂ ends, before relaxing and in one cell of its face, in O, Hf at 0.7 Å, O at 1.5 Å, O at 2.9 Å", "Sr₂Si ends, before relaxing and in one cell of its face, in Sr, Sr at 1.1 Å, Si₂ at 1.9 Å, Sr at 2.7 Å"], "other_endings": [], "bonding": "shortest distance across 2.48 Å (Sr–O, the film's atom first); contacts within 1.17 times their covalent radii and 0.7 Å of both atoms' shortest: Sr–O 7.1 per nm² at 2.48–2.96 Å, Si–Hf 1.0 per nm² at 2.63 Å", "structure": {"cell_A": [[10.687, 0.0, 0.0], [-5.344, 9.255, 0.0], [0.0, 0.0, 60.48]], "symbols": "O Hf O O Hf O O Hf O O Hf O O Hf O O Hf O O Hf O O Hf O O Hf O O Hf O O Hf O O Hf O O Hf O O Hf O O Hf O O Hf O O Hf O O Hf O O Hf O O Hf O O Hf O O Hf O O Hf O O Hf O O Hf O O Hf O O Hf O O Hf O O Hf O O Hf O O Hf O O Hf O O Hf O O Hf O O Hf O O Hf O O Hf O O Hf O O Hf O O Hf O O Hf O O Hf O O Hf O O Hf O O Hf O O Hf O O Hf O O Hf O O Hf O O Hf O O Hf O O Hf O O Hf O O Hf O O Hf O O Hf O O Hf O O Hf O O Hf O O Hf O O Hf O O Hf O O Hf O Sr Sr Si Si Sr Sr Sr Sr Si Si Sr Sr Sr Sr Si Si Sr Sr Sr Sr Si Si Sr Sr Sr Sr Si Si Sr Sr Sr Sr Si Si Sr Sr Sr Sr Si Si Sr Sr Sr Sr Si Si Sr Sr Sr Sr Si Si Sr Sr Sr Sr Si Si Sr Sr Sr Sr Si Si Sr Sr Sr Sr Si Si Sr Sr", "substrate_atoms": 189, "positions_from_the_learned_potential_A": [[0.0, 2.06, 7.78], [5.34, 9.25, 8.58], [1.78, 1.03, 9.32], [5.34, 9.25, 10.72], [1.78, 1.03, 11.46], [-0.0, 2.06, 12.19], [1.78, 1.03, 13.65], [0.0, 2.06, 14.38], [-0.0, 0.0, 15.11], [0.0, 2.06, 16.56], [-0.0, 0.0, 17.29], [1.78, 1.03, 18.02], [-0.0, 0.0, 19.47], [1.78, 1.03, 20.2], [0.0, 2.06, 20.93], [1.78, 1.03, 22.46], [-0.02, 2.07, 23.11], [5.27, 9.25, 23.87], [0.0, 2.05, 25.32], [10.64, 0.02, 25.98], [1.83, 1.0, 26.87], [-1.78, 5.14, 7.78], [8.9, 3.08, 8.58], [0.0, 4.11, 9.32], [8.91, 3.08, 10.72], [-0.01, 4.11, 11.46], [-1.78, 5.14, 12.19], [-0.0, 4.11, 13.65], [-1.78, 5.14, 14.38], [-1.78, 3.09, 15.11], [-1.78, 5.14, 16.56], [-1.78, 3.09, 17.29], [-0.0, 4.11, 18.02], [-1.78, 3.09, 19.47], [-0.0, 4.11, 20.2], [-1.78, 5.14, 20.93], [0.01, 4.11, 22.41], [-1.8, 5.14, 23.04], [-1.76, 3.21, 23.96], [-1.9, 5.21, 25.67], [-1.74, 3.08, 26.08], [0.05, 4.06, 26.92], [-3.56, 8.23, 7.78], [7.12, 6.16, 8.58], [-1.78, 7.2, 9.32], [7.12, 6.17, 10.72], [-1.79, 7.2, 11.46], [-3.56, 8.23, 12.19], [-1.78, 7.2, 13.65], [-3.56, 8.23, 14.38], [-3.56, 6.17, 15.11], [-3.56, 8.23, 16.56], [-3.56, 6.17, 17.29], [-1.78, 7.2, 18.02], [-3.56, 6.17, 19.47], [-1.78, 7.2, 20.2], [-3.56, 8.23, 20.93], [-1.82, 7.22, 22.45], [-3.59, 8.26, 23.05], [7.04, 6.07, 23.94], [-3.54, 8.3, 25.14], [-3.59, 6.45, 26.0], [-1.95, 7.49, 26.99], [3.56, 2.06, 7.78], [-1.78, 9.25, 8.58], [5.34, 1.03, 9.32], [-1.78, 9.25, 10.72], [5.34, 1.03, 11.46], [3.56, 2.06, 12.19], [5.34, 1.03, 13.65], [3.56, 2.06, 14.38], [3.56, 0.0, 15.11], [3.56, 2.06, 16.56], [3.56, 0.0, 17.29], [5.34, 1.03, 18.02], [3.56, 0.0, 19.47], [5.34, 1.03, 20.2], [3.56, 2.06, 20.93], [5.39, 1.08, 22.46], [3.58, 2.09, 23.1], [3.64, 0.08, 23.89], [3.65, 2.18, 25.41], [3.63, 0.07, 25.96], [5.44, 0.96, 26.83], [1.78, 5.14, 7.78], [1.78, 3.08, 8.58], [3.56, 4.11, 9.32], [1.78, 3.08, 10.72], [3.56, 4.11, 11.46], [1.78, 5.14, 12.19], [3.56, 4.11, 13.65], [1.78, 5.14, 14.38], [1.78, 3.09, 15.11], [1.78, 5.14, 16.56], [1.78, 3.09, 17.29], [3.56, 4.11, 18.02], [1.78, 3.09, 19.47], [3.56, 4.11, 20.2], [1.78, 5.14, 20.93], [3.55, 4.1, 22.39], [1.78, 5.11, 23.07], [1.81, 3.08, 23.91], [1.7, 5.23, 25.26], [1.77, 3.03, 26.01], [3.02, 4.22, 27.16], [0.0, 8.23, 7.78], [-0.0, 6.16, 8.58], [1.78, 7.2, 9.32], [0.0, 6.17, 10.72], [1.78, 7.2, 11.46], [-0.0, 8.23, 12.19], [1.78, 7.2, 13.65], [0.0, 8.23, 14.38], [-0.0, 6.17, 15.11], [0.0, 8.23, 16.56], [-0.0, 6.17, 17.29], [1.78, 7.2, 18.02], [-0.0, 6.17, 19.47], [1.78, 7.2, 20.2], [0.0, 8.23, 20.93], [1.78, 7.14, 22.49], [-0.01, 8.21, 23.11], [-0.14, 6.11, 23.93], [0.02, 8.15, 25.32], [-0.06, 6.13, 26.02], [1.74, 7.19, 27.03], [7.13, 2.06, 7.78], [1.78, 9.25, 8.58], [8.91, 1.03, 9.32], [1.78, 9.25, 10.72], [8.9, 1.03, 11.46], [7.12, 2.06, 12.19], [8.91, 1.03, 13.65], [7.12, 2.06, 14.38], [7.12, 0.0, 15.11], [7.12, 2.06, 16.56], [7.12, 0.0, 17.29], [8.91, 1.03, 18.02], [7.12, 0.0, 19.47], [8.91, 1.03, 20.2], [7.12, 2.06, 20.93], [8.89, 1.07, 22.45], [7.14, 2.08, 23.05], [1.82, 9.19, 23.88], [7.16, 2.01, 25.22], [1.83, 9.23, 25.92], [8.89, 0.96, 26.81], [5.35, 5.14, 7.78], [5.34, 3.08, 8.58], [7.13, 4.11, 9.32], [5.34, 3.08, 10.72], [7.12, 4.11, 11.46], [5.34, 5.14, 12.19], [7.12, 4.11, 13.65], [5.34, 5.14, 14.38], [5.34, 3.09, 15.11], [5.34, 5.14, 16.56], [5.34, 3.09, 17.29], [7.12, 4.11, 18.02], [5.34, 3.09, 19.47], [7.12, 4.11, 20.2], [5.34, 5.14, 20.93], [7.14, 4.09, 22.37], [5.34, 5.14, 23.0], [5.39, 3.24, 23.96], [5.35, 5.15, 25.97], [5.56, 2.98, 26.04], [7.23, 3.57, 27.21], [3.56, 8.23, 7.78], [3.56, 6.16, 8.58], [5.34, 7.2, 9.32], [3.56, 6.17, 10.72], [5.34, 7.2, 11.46], [3.56, 8.23, 12.19], [5.34, 7.2, 13.65], [3.56, 8.23, 14.38], [3.56, 6.17, 15.11], [3.56, 8.23, 16.56], [3.56, 6.17, 17.29], [5.34, 7.2, 18.02], [3.56, 6.17, 19.47], [5.34, 7.2, 20.2], [3.56, 8.23, 20.93], [5.35, 7.21, 22.41], [3.57, 8.19, 23.11], [3.69, 6.04, 23.97], [3.59, 8.07, 25.4], [3.41, 6.02, 26.09], [5.74, 7.61, 27.12], [-0.9, 2.54, 52.7], [-0.9, 6.42, 52.14], [7.12, 4.38, 51.45], [-0.91, 9.17, 50.94], [7.11, 1.32, 50.35], [-3.56, 6.95, 49.33], [-0.9, 3.66, 49.02], [-0.9, 9.18, 47.81], [7.12, 1.53, 47.15], [-0.89, 6.16, 47.04], [7.11, 4.54, 46.32], [-3.58, 8.27, 45.21], [-0.91, 2.33, 44.94], [-0.91, 6.04, 43.83], [7.1, 4.44, 43.11], [-0.92, 9.07, 43.0], [7.11, 1.42, 42.28], [-3.58, 6.95, 41.17], [-0.91, 3.64, 40.89], [-0.91, 9.18, 39.79], [7.12, 1.53, 39.06], [-0.89, 6.16, 38.95], [7.11, 4.54, 38.23], [-3.58, 8.27, 37.13], [-0.91, 2.33, 36.85], [-0.91, 6.04, 35.74], [7.1, 4.44, 35.02], [-0.92, 9.07, 34.92], [7.11, 1.43, 34.22], [-3.59, 6.72, 32.77], [-0.79, 3.65, 32.52], [4.41, 0.03, 31.72], [7.09, 1.5, 31.18], [-0.88, 6.25, 30.68], [7.14, 4.13, 29.59], [-3.48, 8.39, 28.98], [4.44, 2.54, 52.7], [4.44, 6.42, 52.14], [1.78, 4.38, 51.45], [4.44, 9.17, 50.94], [1.77, 1.32, 50.35], [1.78, 6.95, 49.33], [4.44, 3.66, 49.02], [4.45, 9.18, 47.81], [1.78, 1.53, 47.15], [4.45, 6.16, 47.04], [1.76, 4.54, 46.32], [1.77, 8.27, 45.21], [4.43, 2.33, 44.94], [4.43, 6.04, 43.83], [1.75, 4.44, 43.11], [4.42, 9.07, 43.0], [1.76, 1.42, 42.28], [1.76, 6.95, 41.17], [4.44, 3.64, 40.89], [4.43, 9.18, 39.79], [1.78, 1.53, 39.06], [4.45, 6.16, 38.95], [1.76, 4.54, 38.23], [1.77, 8.27, 37.13], [4.43, 2.33, 36.85], [4.43, 6.04, 35.74], [1.75, 4.44, 35.02], [4.42, 9.07, 34.92], [1.75, 1.39, 34.24], [1.79, 6.79, 32.89], [4.36, 3.64, 32.55], [9.8, 0.03, 31.67], [1.76, 1.63, 31.17], [4.38, 6.22, 30.73], [1.85, 4.21, 29.39], [1.69, 8.04, 29.33]], "relaxed_positions_A": [[0.0, 2.06, 7.78], [5.34, 9.25, 8.58], [1.78, 1.03, 9.32], [5.34, 9.25, 10.72], [1.78, 1.03, 11.46], [-0.0, 2.06, 12.19], [1.78, 1.03, 13.65], [0.0, 2.06, 14.38], [0.0, 0.0, 15.11], [0.0, 2.06, 16.56], [0.0, 0.0, 17.29], [1.78, 1.03, 18.02], [0.0, 0.0, 19.47], [1.78, 1.03, 20.2], [0.0, 2.06, 20.93], [1.82, 1.03, 22.41], [-0.02, 2.1, 23.13], [5.3, 9.29, 23.79], [0.06, 2.07, 25.26], [10.66, 0.02, 25.92], [1.81, 0.93, 26.76], [-1.78, 5.14, 7.78], [8.9, 3.08, 8.58], [0.0, 4.11, 9.32], [8.91, 3.08, 10.72], [-0.01, 4.11, 11.46], [-1.78, 5.14, 12.19], [0.0, 4.11, 13.65], [-1.78, 5.14, 14.38], [-1.78, 3.09, 15.11], [-1.78, 5.14, 16.56], [-1.78, 3.09, 17.29], [0.0, 4.11, 18.02], [-1.78, 3.09, 19.47], [0.0, 4.11, 20.2], [-1.78, 5.14, 20.93], [-0.03, 4.09, 22.4], [-1.81, 5.14, 23.18], [-1.78, 3.19, 23.99], [-1.74, 5.29, 25.52], [-1.68, 3.04, 26.13], [0.02, 3.98, 26.98], [-3.56, 8.23, 7.78], [7.12, 6.16, 8.58], [-1.78, 7.2, 9.32], [7.12, 6.17, 10.72], [-1.79, 7.2, 11.46], [-3.56, 8.23, 12.19], [-1.78, 7.2, 13.65], [-3.56, 8.23, 14.38], [-3.56, 6.17, 15.11], [-3.56, 8.23, 16.56], [-3.56, 6.17, 17.29], [-1.78, 7.2, 18.02], [-3.56, 6.17, 19.47], [-1.78, 7.2, 20.2], [-3.56, 8.23, 20.93], [-1.88, 7.21, 22.48], [-3.58, 8.33, 23.07], [6.98, 5.86, 24.05], [-3.61, 8.15, 25.1], [-3.6, 6.34, 26.06], [-2.13, 7.55, 27.04], [3.56, 2.06, 7.78], [-1.78, 9.25, 8.58], [5.34, 1.03, 9.32], [-1.78, 9.25, 10.72], [5.34, 1.03, 11.46], [3.56, 2.06, 12.19], [5.34, 1.03, 13.65], [3.56, 2.06, 14.38], [3.56, 0.0, 15.11], [3.56, 2.06, 16.56], [3.56, 0.0, 17.29], [5.34, 1.03, 18.02], [3.56, 0.0, 19.47], [5.34, 1.03, 20.2], [3.56, 2.06, 20.93], [5.37, 1.09, 22.44], [3.61, 2.1, 23.17], [3.64, 0.09, 23.96], [3.66, 2.24, 25.44], [3.6, 0.05, 26.06], [5.41, 0.91, 26.82], [1.78, 5.14, 7.78], [1.78, 3.08, 8.58], [3.56, 4.11, 9.32], [1.78, 3.08, 10.72], [3.56, 4.11, 11.46], [1.78, 5.14, 12.19], [3.56, 4.11, 13.65], [1.78, 5.14, 14.38], [1.78, 3.09, 15.11], [1.78, 5.14, 16.56], [1.78, 3.09, 17.29], [3.56, 4.11, 18.02], [1.78, 3.09, 19.47], [3.56, 4.11, 20.2], [1.78, 5.14, 20.93], [3.59, 4.04, 22.35], [1.82, 5.14, 23.14], [1.85, 3.06, 23.84], [1.62, 5.07, 25.22], [1.81, 3.09, 26.02], [2.87, 4.22, 27.34], [0.0, 8.23, 7.78], [-0.0, 6.16, 8.58], [1.78, 7.2, 9.32], [0.0, 6.17, 10.72], [1.78, 7.2, 11.46], [-0.0, 8.23, 12.19], [1.78, 7.2, 13.65], [0.0, 8.23, 14.38], [0.0, 6.17, 15.11], [0.0, 8.23, 16.56], [0.0, 6.17, 17.29], [1.78, 7.2, 18.02], [0.0, 6.17, 19.47], [1.78, 7.2, 20.2], [0.0, 8.23, 20.93], [1.76, 7.19, 22.4], [-0.0, 8.18, 23.17], [-0.04, 6.15, 23.8], [0.03, 8.06, 25.36], [0.13, 6.07, 26.04], [1.85, 7.21, 27.05], [7.13, 2.06, 7.78], [1.78, 9.25, 8.58], [8.91, 1.03, 9.32], [1.78, 9.25, 10.72], [8.9, 1.03, 11.46], [7.12, 2.06, 12.19], [8.91, 1.03, 13.65], [7.12, 2.06, 14.38], [7.12, 0.0, 15.11], [7.12, 2.06, 16.56], [7.12, 0.0, 17.29], [8.91, 1.03, 18.02], [7.12, 0.0, 19.47], [8.91, 1.03, 20.2], [7.12, 2.06, 20.93], [8.88, 1.12, 22.42], [7.15, 2.08, 23.09], [1.77, 9.18, 23.86], [7.16, 1.96, 25.23], [1.89, 9.16, 25.93], [8.96, 0.99, 26.77], [5.35, 5.14, 7.78], [5.34, 3.08, 8.58], [7.13, 4.11, 9.32], [5.34, 3.08, 10.72], [7.12, 4.11, 11.46], [5.34, 5.14, 12.19], [7.12, 4.11, 13.65], [5.34, 5.14, 14.38], [5.34, 3.09, 15.11], [5.34, 5.14, 16.56], [5.34, 3.09, 17.29], [7.12, 4.11, 18.02], [5.34, 3.09, 19.47], [7.12, 4.11, 20.2], [5.34, 5.14, 20.93], [7.16, 4.07, 22.32], [5.31, 5.15, 23.01], [5.41, 3.26, 23.99], [5.33, 5.05, 26.23], [5.59, 2.94, 26.09], [7.34, 3.66, 27.13], [3.56, 8.23, 7.78], [3.56, 6.16, 8.58], [5.34, 7.2, 9.32], [3.56, 6.17, 10.72], [5.34, 7.2, 11.46], [3.56, 8.23, 12.19], [5.34, 7.2, 13.65], [3.56, 8.23, 14.38], [3.56, 6.17, 15.11], [3.56, 8.23, 16.56], [3.56, 6.17, 17.29], [5.34, 7.2, 18.02], [3.56, 6.17, 19.47], [5.34, 7.2, 20.2], [3.56, 8.23, 20.93], [5.44, 7.21, 22.39], [3.57, 8.11, 23.19], [3.62, 6.1, 23.69], [3.61, 8.18, 25.27], [3.79, 6.07, 27.33], [5.57, 7.51, 27.04], [-1.07, 2.51, 52.54], [-1.07, 6.39, 51.98], [6.95, 4.36, 51.29], [-1.08, 9.14, 50.78], [6.94, 1.29, 50.19], [-3.74, 6.92, 49.17], [-1.08, 3.64, 48.86], [-1.07, 9.15, 47.65], [6.95, 1.5, 46.99], [-1.07, 6.13, 46.88], [6.93, 4.52, 46.16], [-3.75, 8.24, 45.06], [-1.09, 2.3, 44.78], [-1.08, 6.02, 43.67], [6.92, 4.41, 42.95], [-1.1, 9.04, 42.84], [6.93, 1.39, 42.12], [-3.76, 6.92, 41.01], [-1.08, 3.61, 40.73], [-1.08, 9.15, 39.63], [6.95, 1.5, 38.9], [-1.07, 6.13, 38.8], [6.93, 4.52, 38.08], [-3.75, 8.24, 36.97], [-1.09, 2.3, 36.69], [-1.08, 6.02, 35.58], [6.92, 4.41, 34.86], [-1.1, 9.04, 34.76], [6.92, 1.44, 34.09], [-3.6, 6.92, 32.89], [-1.02, 3.6, 32.53], [4.21, 0.09, 31.61], [6.9, 1.5, 31.04], [-1.09, 6.25, 30.56], [7.16, 4.15, 29.56], [-3.65, 8.28, 29.03], [4.27, 2.51, 52.54], [4.27, 6.39, 51.98], [1.6, 4.36, 51.29], [4.26, 9.14, 50.78], [1.59, 1.29, 50.19], [1.6, 6.92, 49.17], [4.27, 3.64, 48.86], [4.27, 9.15, 47.65], [1.6, 1.5, 46.99], [4.28, 6.13, 46.88], [1.59, 4.52, 46.16], [1.59, 8.24, 45.06], [4.26, 2.3, 44.78], [4.26, 6.02, 43.67], [1.58, 4.41, 42.95], [4.25, 9.04, 42.84], [1.59, 1.39, 42.12], [1.59, 6.92, 41.01], [4.26, 3.61, 40.73], [4.26, 9.15, 39.63], [1.6, 1.5, 38.9], [4.28, 6.13, 38.8], [1.59, 4.52, 38.08], [1.59, 8.24, 36.97], [4.26, 2.3, 36.69], [4.26, 6.02, 35.58], [1.58, 4.41, 34.86], [4.25, 9.04, 34.76], [1.58, 1.41, 34.12], [1.46, 6.94, 32.95], [4.16, 3.69, 32.29], [9.58, 0.01, 31.45], [1.55, 1.53, 31.03], [4.13, 6.24, 29.94], [1.3, 4.12, 29.36], [1.26, 8.1, 29.29]], "largest_force_eV_per_A": 0.057}, "notes_on_the_results": {"warnings": ["The joined cell has rearranged, moving an atom of Hf in HfO₂ by 1.3 Å, and another search could end elsewhere."]}, "run_times": ["structure search with the learned potential PET-MAD and D3 (261 atoms): 751 s on 16 vCPUs (AMD EPYC).", "r²SCAN+rVV10 potentials and edges of a bulk crystal in our DFT code, 2 runs (3 to 12 atoms): 6 to 7 s each on 16 vCPUs (AMD EPYC, Intel Xeon).", "HSE06 band edges of a bulk crystal in our DFT code, 2 runs (3 to 12 atoms): 8 to 10 s each on 16 vCPUs (AMD EPYC, Intel Xeon).", "r²SCAN+rVV10 relaxation of a slab in our DFT code, 3 runs (72 to 261 atoms): 57 to 2,741 s each on 16 vCPUs (AMD EPYC).", "r²SCAN+rVV10 single point of a slab in our DFT code, 3 runs (72 to 261 atoms): 25 to 393 s each on 16 vCPUs (AMD EPYC)."]}